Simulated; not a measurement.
{"series": "Wet etching by HO₂⁻, as an oxidant, with 4 further water molecules: Si–SiH₃, with H or OH on the centre", "what_changes": "the number of OH groups on the centre", "about": "These values are gathered from the members' own records, and the series may have further members that aren't given here. A pair of members is compared in the methods that have both. The methods disagree on it if two put it in opposite orders, each by more than any stated margin, and it's otherwise too close to tell if one is within that margin. Signs are counted likewise. A percentage is null where the mean size is within the margin. Agreement between methods doesn't show that they're right.", "quantities": [{"quantity": "the free-energy barrier at 25 °C, in kJ/mol, as the largest rise from the separate reactants, their complex or an intermediate", "methods_and_checks": ["Each cluster is a free molecule, whose name gives the bond that breaks after a dash, or as atoms 1 and 2 of its SMILES, and one step's rate isn't a film's etch rate. The functionals' values are def2-TZVPD single points by PySCF 2.15.1, in SMD water unless another continuum is named, on B3LYP-D4's structures, which a learned potential proposed, and with B3LYP-D4's vibrations. Any CCSD(T) is Psi4 1.11's DLPNO, with MP2's correction to the basis limit and ωB97M-V's solvation. The separate reactants are the cluster alone, and the etchant with its waters, each at 1 mol/L but for water, which is pure. Every method's barrier is along the path whose top is the lowest found by ωB97M-V, though it may start from a minimum beside that path, and every method's highest free energy is on that same path, which needn't be the lowest by the other methods. These calculations missed their check against measurements. ωB97M-V's barriers are 13 kJ/mol (17%) off on average for molecules in water, and order 49 of 53 clearly different pairs rightly, but its differences are about as far off as the measured ones are large. Against films' etch rates it's 27 kJ/mol (30%) off for Si, Ge and their compounds, and 44 (54%) too low for metals' oxides. It orders only 24 of 35 clear pairs of films rightly, and wrongly makes nitride faster than silica in dilute HF, and Ge slower than Si in H₂O₂.", "In our oxidations by peroxides, ωB97M-V is on average 14 kJ/mol (about 12% of the barrier) above CCSD(T) at 100 highest saddles whose O–O is over 1.7 Å, by up to 49, but on average level with it at 292 shorter ones. So a barrier with a long O–O is probably too high, and its choice between two mechanisms with unlike O–O lengths is unreliable.", "The products' complex is the lowest oxidised form that was found, which may lie further steps beyond the last saddle."], "members": [{"member": "SiH₃–SiH₃", "note": "Oxidation in several steps.", "ωB97M-V": 78.3, "PBE0-D3(BJ)": 66.0, "r²SCAN-D4": 46.4, "LC-ωPBE-D3(BJ)": 108.5, "CCSD(T)": 71.5, "ωB97M-V in C-PCM": 66.1}, {"member": "Si(OH)₃–SiH₃", "note": "Oxidation in several steps.", "ωB97M-V": 45.1, "PBE0-D3(BJ)": 47.1, "r²SCAN-D4": 41.2, "LC-ωPBE-D3(BJ)": 75.6, "ωB97M-V in C-PCM": 45.6}], "agreement": {"margin": 4.0, "all methods": {"on_each_member's_sign": {"agree": 2, "disagree": 0}, "on_each_pair's_order": {"agree": 1, "disagree": 0}}, "PBE0-D3(BJ) against ωB97M-V": {"on_each_member's_sign": {"agree": 2, "disagree": 0}, "on_each_pair's_order": {"agree": 1, "disagree": 0}, "mean_difference": -5.15, "mean_absolute_difference_as_percent_of_the_mean_size": 11.6, "mean_absolute_difference_in_changes_between_members_as_percent_of_their_mean_size": 43.1}, "r²SCAN-D4 against ωB97M-V": {"on_each_member's_sign": {"agree": 2, "disagree": 0}, "on_each_pair's_order": {"agree": 1, "disagree": 0}, "mean_difference": -17.9, "mean_absolute_difference_as_percent_of_the_mean_size": 29.0, "mean_absolute_difference_in_changes_between_members_as_percent_of_their_mean_size": 84.3}, "LC-ωPBE-D3(BJ) against ωB97M-V": {"on_each_member's_sign": {"agree": 2, "disagree": 0}, "on_each_pair's_order": {"agree": 1, "disagree": 0}, "mean_difference": 30.3, "mean_absolute_difference_as_percent_of_the_mean_size": 49.2, "mean_absolute_difference_in_changes_between_members_as_percent_of_their_mean_size": 0.9}, "ωB97M-V in C-PCM against ωB97M-V": {"on_each_member's_sign": {"agree": 2, "disagree": 0}, "on_each_pair's_order": {"agree": 1, "disagree": 0}, "mean_difference": -5.85, "mean_absolute_difference_as_percent_of_the_mean_size": 10.3, "mean_absolute_difference_in_changes_between_members_as_percent_of_their_mean_size": 38.3}}}, {"quantity": "the path's highest free energy above the separate reactants at 25 °C, in kJ/mol", "methods_and_checks": ["Each cluster is a free molecule, whose name gives the bond that breaks after a dash, or as atoms 1 and 2 of its SMILES, and one step's rate isn't a film's etch rate. The functionals' values are def2-TZVPD single points by PySCF 2.15.1, in SMD water unless another continuum is named, on B3LYP-D4's structures, which a learned potential proposed, and with B3LYP-D4's vibrations. Any CCSD(T) is Psi4 1.11's DLPNO, with MP2's correction to the basis limit and ωB97M-V's solvation. The separate reactants are the cluster alone, and the etchant with its waters, each at 1 mol/L but for water, which is pure. Every method's barrier is along the path whose top is the lowest found by ωB97M-V, though it may start from a minimum beside that path, and every method's highest free energy is on that same path, which needn't be the lowest by the other methods. These calculations missed their check against measurements. ωB97M-V's barriers are 13 kJ/mol (17%) off on average for molecules in water, and order 49 of 53 clearly different pairs rightly, but its differences are about as far off as the measured ones are large. Against films' etch rates it's 27 kJ/mol (30%) off for Si, Ge and their compounds, and 44 (54%) too low for metals' oxides. It orders only 24 of 35 clear pairs of films rightly, and wrongly makes nitride faster than silica in dilute HF, and Ge slower than Si in H₂O₂.", "In our oxidations by peroxides, ωB97M-V is on average 14 kJ/mol (about 12% of the barrier) above CCSD(T) at 100 highest saddles whose O–O is over 1.7 Å, by up to 49, but on average level with it at 292 shorter ones. So a barrier with a long O–O is probably too high, and its choice between two mechanisms with unlike O–O lengths is unreliable.", "The products' complex is the lowest oxidised form that was found, which may lie further steps beyond the last saddle."], "members": [{"member": "SiH₃–SiH₃", "ωB97M-V": 78.3, "PBE0-D3(BJ)": 66.0, "r²SCAN-D4": 46.4, "LC-ωPBE-D3(BJ)": 108.5, "CCSD(T)": 71.5, "ωB97M-V in C-PCM": 66.1}, {"member": "Si(OH)₃–SiH₃", "ωB97M-V": 45.1, "PBE0-D3(BJ)": 41.7, "r²SCAN-D4": 34.6, "LC-ωPBE-D3(BJ)": 75.6, "ωB97M-V in C-PCM": 36.0}], "agreement": {"margin": 4.0, "all methods": {"on_each_member's_sign": {"agree": 2, "disagree": 0}, "on_each_pair's_order": {"agree": 1, "disagree": 0}}, "PBE0-D3(BJ) against ωB97M-V": {"on_each_member's_sign": {"agree": 2, "disagree": 0}, "on_each_pair's_order": {"agree": 1, "disagree": 0}, "mean_difference": -7.85, "mean_absolute_difference_as_percent_of_the_mean_size": 12.7, "mean_absolute_difference_in_changes_between_members_as_percent_of_their_mean_size": 26.8}, "r²SCAN-D4 against ωB97M-V": {"on_each_member's_sign": {"agree": 2, "disagree": 0}, "on_each_pair's_order": {"agree": 1, "disagree": 0}, "mean_difference": -21.2, "mean_absolute_difference_as_percent_of_the_mean_size": 34.4, "mean_absolute_difference_in_changes_between_members_as_percent_of_their_mean_size": 64.5}, "LC-ωPBE-D3(BJ) against ωB97M-V": {"on_each_member's_sign": {"agree": 2, "disagree": 0}, "on_each_pair's_order": {"agree": 1, "disagree": 0}, "mean_difference": 30.3, "mean_absolute_difference_as_percent_of_the_mean_size": 49.2, "mean_absolute_difference_in_changes_between_members_as_percent_of_their_mean_size": 0.9}, "ωB97M-V in C-PCM against ωB97M-V": {"on_each_member's_sign": {"agree": 2, "disagree": 0}, "on_each_pair's_order": {"agree": 1, "disagree": 0}, "mean_difference": -10.7, "mean_absolute_difference_as_percent_of_the_mean_size": 17.3, "mean_absolute_difference_in_changes_between_members_as_percent_of_their_mean_size": 9.3}}}]}